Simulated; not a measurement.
{"formula": "Sr2Rh9B6", "space_group": "P6/mmm", "property": "orbital make-up of the electronic states", "method": {"name": "r²SCAN, with Löwdin's projections of the states", "program": "our DFT code", "known_error": "In our tests on 61 crystals, our DFT code and VASP agreed within 0.05 eV on a centre and 1 point on a share nine times in ten, but another choice of orbitals often changes a share by 10 to 60% of itself, and typically moves a centre by 0.1 eV, or by 0.3 for an early metal's d and 0.7 for a metal's p."}, "notes": ["Our DFT code projects the states on free atoms' orbitals, made orthogonal by Löwdin's method, and our own script averages over energy, so counts and shares are approximate.", "A shell's centre is the mean energy of the middle 80% of its filled states, over all its element's atoms, and its marks are the means around their 10% and 90% points. Its count includes its share of the bonds, so a formally empty shell has one too.", "Energies are from the Fermi level, and states are counted down to −12 eV, or −17 for B 2p. A shell may have gaps between its marks, so its centre is a mean and needn't be a level. Weight in a distant band can pull a mark far out, and the centre too.", "Densities of states are of both spins, and are converged to about 5%, except beside narrow peaks and in dips. Those at the Fermi level are averaged over about 0.1 eV, so beside a steep edge they take in its tail.", "The rest of the states lies in shells that aren't named, such as most elements' outer s, or in no orbital, as between the atoms. Most metals' empty p shells aren't projected on, so their neighbours' counts and shares take in part of that weight.", "The empty d shell of Sr is projected on for the shares, and not for the counts.", "The d shell of Sr is wide enough to take in part of the neighbours' states, so its weight at the Fermi level can be too high."], "values": {"filled_shells": {"Rh 4d": {"electrons_per_atom": 8.3, "centre_eV": -2.74, "lower_mark_eV": -5.7, "upper_mark_eV": -0.9}, "B 2p": {"electrons_per_atom": 2.4, "centre_eV": -4.05, "lower_mark_eV": -6.3, "upper_mark_eV": -1.1}}, "states_at_the_fermi_level_per_eV_per_atom": 0.22, "mean_states_per_eV_per_atom_in_ranges_from_the_fermi_level": {"−1.5 to 0 eV": 0.93, "−0.3 to 0 eV": 0.23, "0 to 0.3 eV": 0.21, "0 to 1.5 eV": 0.23}, "shares_at_the_fermi_level_percent": {"Rh 4d": 68, "B 2p": 20, "Sr 4d": 3, "the rest": 9}, "states_at_the_fermi_level_per_eV_per_atom_of_its_element": {"Sr 4d": 0.061, "Rh 4d": 0.29, "B 2p": 0.13}}, "structure": {"cell": {"a": 5.674, "c": 8.445}, "sites": [["Sr", "2e", 0, 0, 0.2102], ["Rh", "3f", 0.5, 0, 0], ["Rh", "6i", 0.5, 0, 0.3362], ["B", "2d", "1/3", "2/3", 0.5], ["B", "4h", "1/3", "2/3", 0.1676]], "relaxed_in": "r²SCAN", "starting_structure": "a guess, made by putting other elements into another crystal's structure, and relaxing or resizing it with learned potentials"}, "ground_state": {"method": "r²SCAN", "program": "our DFT code", "energy_above_hull_meV_per_atom": 0, "magnetic_order": "none"}, "notes_on_the_results": {"notes": ["Within 1.5 eV of the Fermi level the density of states, per eV and atom and averaged over about 0.1 eV, is highest (1.89) at −1.40 eV. It stays above half of that from −2.08 to −0.78 eV, which reaches beyond those 1.5 eV. Within 1.5 eV of the Fermi level it is lowest (0.15) at +0.35 eV."]}, "run_times": {"this_property": ["Our DFT code, r²SCAN single point with density of states, 2 runs (17 atoms, 245 k-points, 1,568-point k-mesh for the density of states): 20 s each on 16 vCPUs (AMD EPYC).", "Of these, the runs added for the analysis of the shells (methods run: r²SCAN) used 5.3 vCPU-minutes.", "Of these, the runs added for the analysis of the Fermi level (methods run: r²SCAN) used 5.3 vCPU-minutes.", "A calculation may also rest on runs that weren't added for it."]}}